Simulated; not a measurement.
{"property": "nucleation of a metal on a surface: a small cluster, flat against heaped", "metal": "W", "atoms": 4, "substrate": "TiN(111), with a full layer of NH in the places of the next N", "series": ["W clusters on TiN(111), with a full layer of NH in the places of the next N, by the number of atoms", "Clusters of 4 atoms on TiN(111), with a full layer of NH in the places of the next N, by the metal", "Clusters of 4 W atoms, by the substrate"], "slab": "The slab was cut from the bulk crystal, with 7 atomic layers, of which 4 are Ti. The lowest 3 are held at the bulk's places. A held layer of O covers its back. Its cell has 120 atoms. The full, ordered layer is an idealised ending.", "method": "Plane-wave PAW DFT, with a dipole correction, a 3×3 k-mesh and 0.15 eV of Gaussian smearing, from which the energies are extrapolated to none. r²SCAN+rVV10 (cutoff 570 eV) chose the structures. RPBE (510 eV) and PBEsol (510 eV) relaxed those again wherever they give a value, with no wider search. All are on r²SCAN+rVV10's lattice. In the DFT code each final energy had a search for lower electronic states with collinear spins, which doesn't try every magnetic order. There is no spin–orbit, zero-point or thermal term, and no vibrations were calculated. The free atom is in each method's lowest state, which needn't be the real atom's.", "search": "The learned potentials PET-MAD-S v1.6.0 and PET-OMat-S v1.0.0 (with D3) and a third one relaxed 538 random, grown and altered starts, some of them as deep as the lone adatom, and any that split or came within 4.3 Å of its periodic image was dropped. r²SCAN+rVV10 at 450 eV on a 2×2 k-mesh shifted off Γ began to relax 23 of their low structures, and went on with 8, of which 4 had the full settings. A potential also chose some of the relaxations' steps, but every structure here ends on DFT's own forces (at most 0.06 eV/Å, or 0.08 in the other relaxed methods).", "definitions": "A cluster is heaped if an atom sits on top of others, or stands over 1.2 Å above one and clearly further from the slab, so an upright one counts. Any other is called flat, and can be tilted, puckered or even three-dimensional. Either may be a saddle. One under which a bond of the slab has parted counts apart, as reacted. Reactions, alloying and defects weren't searched for. But for their difference, the energies are of the lower of flat and heaped, and a positive binding is a gain.", "known_errors": "This method missed our own marks against measurements. In r²SCAN+rVV10, dimers' binding on metals had a median error of 47% (0.09 eV; always guessing the measured median gives 34%), too strong in 6 of 14, with the right sign in 10 of 11 changes over 0.1 eV. Lone atoms' binding, nearly all on metals, had a median error of 26% (0.53 eV; always guessing the measured median gives 15%), too strong in 21 of 26, with the right sign in 48 of 62 changes over 0.1 eV. Whether the flat cluster of six is the lower gave the observed wetting in 50 of 59 pairs, and wrongly said 'wets' in 9 and 'does not wet' in 0, while guessing that metals alone are wetted gets 50. No nitride, silica or passivated face was among these. A search of twice the effort from another seed, on 25 random pairs of this sort, ended over 0.1 eV lower for 8 of 129 structures and as much higher for 1 (by at most 1.2 eV, or 11% of that one's binding against free atoms). It found 6 forms that the first hadn't, and missed 3. With a denser mesh (and a metal one layer thicker) or a wider sheet, the binding per atom of 12 clusters of four against free atoms moved by at most 0.09 eV (2%). Heaped less flat moved by at most 0.11 eV (10% of its mean size), but for one case whose new search missed the lowest heap, by 2.0 eV.", "doubts": ["Some of these results are doubtful; see the notes after them."], "energies_eV": {"heaped less flat, for the whole cluster (positive if flat is lower)": {"r²SCAN+rVV10": -4.09, "RPBE": -4.01, "PBEsol": -4.98}, "binding per atom, against lone adatoms": {"r²SCAN+rVV10": 1.17, "RPBE": 1.12, "PBEsol": 1.0}, "binding of the last atom, against a lone adatom": {"r²SCAN+rVV10": 2.54, "RPBE": 2.35, "PBEsol": 2.49}, "energy per atom over the bulk metal": {"r²SCAN+rVV10": 3.07, "RPBE": 2.8, "PBEsol": 2.67}, "binding per atom, against free atoms": {"r²SCAN+rVV10": 5.28, "RPBE": 4.86, "PBEsol": 6.48}, "binding against two clusters, of 2 and 2 atoms": {"r²SCAN+rVV10": 3.02, "RPBE": 2.89, "PBEsol": 2.64}}, "agreement_on_the_sign": {"heaped less flat, for the whole cluster (positive if flat is lower)": "all 3 methods agree", "binding per atom, against lone adatoms": "all 3 methods agree"}, "reacted_over_the_lowest_intact_in_r²SCAN+rVV10_eV": -5.16, "structures_in_r²SCAN+rVV10": {"surface_cell_ang": [[10.35, 0.0], [-5.17, 8.96]], "flat": {"shape": "planar", "raised_atoms": 0, "distances_between_neighbours_ang": [2.33, 2.36, 2.36, 2.39, 2.65], "each_atom's_nearest_in_the_slab_ang": ["N 2.00, H 2.24", "N 2.02, H 2.29", "N 2.00, H 2.23", "N 2.05, H 2.29"], "heights_over_the_clean_slab's_highest_atom_but_H_ang": [2.11, 2.18, 2.12, 2.26], "largest_move_of_a_slab_atom_but_H_ang": 0.34, "bader_charge_e": 1.56, "atoms'_Hirshfeld_moments_muB": [0.8, -0.3, 0.8, -0.6], "moment_of_the_cell_muB": 0.8, "work_function_eV": 4.09, "binding_within_the_cluster_lifted_off_and_frozen_eV": 12.85, "binding_of_that_frozen_cluster_to_the_slab_eV": 4.17, "distance_to_its_periodic_image_ang": 6.5, "atoms_from_its_middle_ang": ["W 0.01 -1.32 -0.06", "W 1.94 0.03 0.02", "W 0.00 1.33 -0.05", "W -1.96 -0.04 0.09"], "nearest_slab_atoms_ang": ["N -0.14 1.67 -2.01", "N -0.14 -1.64 -2.03", "N 2.51 0.04 -1.92", "N -2.60 0.07 -1.85", "H -0.92 2.34 -1.80", "H -0.90 -2.35 -1.82", "H 3.50 -0.18 -1.65", "H -3.46 0.57 -1.52", "H 2.49 -2.96 -1.14", "H 2.47 2.99 -1.14", "H -2.81 -2.96 -1.14", "H -2.80 3.00 -1.14", "H -0.10 -4.54 -1.14"]}, "heaped": {"shape": "three-dimensional", "raised_atoms": 1, "distances_between_neighbours_ang": [2.45, 2.45, 2.45, 2.75, 2.75, 2.75], "each_atom's_nearest_in_the_slab_ang": ["N 2.03, N 2.03, N 2.06", "N 2.03, N 2.03, N 2.06", "N 2.03, N 2.03, N 2.06", "N 3.34"], "heights_over_the_clean_slab's_highest_atom_but_H_ang": [1.15, 1.15, 1.15, 3.01], "largest_move_of_a_slab_atom_but_H_ang": 0.52, "bader_charge_e": 2.76, "atoms'_Hirshfeld_moments_muB": [0.0, 0.0, 0.0, 0.0], "moment_of_the_cell_muB": 0.0, "work_function_eV": 3.1, "binding_within_the_cluster_lifted_off_and_frozen_eV": 11.51, "binding_of_that_frozen_cluster_to_the_slab_eV": 9.6, "distance_to_its_periodic_image_ang": 8.1, "atoms_from_its_middle_ang": ["W -1.59 0.00 -0.47", "W 0.79 -1.38 -0.46", "W 0.79 1.38 -0.46", "W 0.00 0.00 1.39"], "nearest_slab_atoms_ang": ["N 2.07 0.00 -1.23", "N -1.03 1.79 -1.23", "N -1.03 -1.79 -1.23", "N 1.72 2.98 -1.37", "N 1.72 -2.98 -1.37", "N -3.44 0.00 -1.37", "H 2.90 0.00 -0.60", "H -1.45 2.51 -0.60", "H -1.45 -2.51 -0.61", "H -4.20 0.00 -0.68", "H 2.10 -3.64 -0.68", "H 2.10 3.64 -0.68", "Ti 0.00 0.00 -2.79", "Ti 2.65 -1.51 -2.72", "Ti -2.63 1.54 -2.72", "Ti 2.65 1.51 -2.72", "Ti -0.02 3.05 -2.72", "Ti -2.63 -1.54 -2.72", "Ti -0.02 -3.05 -2.72"]}, "reacted": {"shape": "three-dimensional", "distances_between_neighbours_ang": [2.46, 2.46, 2.46, 2.62, 2.62, 2.62], "each_atom's_nearest_in_the_slab_ang": ["H 1.87, N 2.01, N 2.01, N 2.16", "H 1.87, N 2.01, N 2.01, N 2.16", "H 1.87, N 2.01, N 2.01, N 2.16", "H 1.95, H 1.95, H 1.96"], "heights_over_the_clean_slab's_highest_atom_but_H_ang": [1.21, 1.21, 1.21, 3.15], "slab_bonds_parted": {"H–N": 3}, "largest_move_of_a_slab_atom_but_H_ang": 0.18, "bader_charge_e": 4.52, "atoms'_Hirshfeld_moments_muB": [0.0, 0.0, 0.0, 0.0], "moment_of_the_cell_muB": 0.0, "work_function_eV": 3.32, "distance_to_its_periodic_image_ang": 8.2, "atoms_from_its_middle_ang": ["W 0.76 -1.31 -0.48", "W 0.76 1.31 -0.49", "W -1.51 0.00 -0.48", "W 0.00 0.00 1.45"], "nearest_slab_atoms_ang": ["H 0.98 1.69 1.33", "H -1.95 0.00 1.33", "H 0.98 -1.69 1.33", "N -0.91 1.57 -1.58", "N 1.82 0.00 -1.58", "N -0.91 -1.57 -1.58", "N 1.70 2.95 -1.52", "N 1.70 -2.95 -1.52", "N -3.41 0.00 -1.52", "H 2.06 3.57 -0.79", "H 2.06 -3.57 -0.79", "H -4.12 0.00 -0.79", "Ti 0.00 0.00 -2.91", "Ti 2.62 -1.47 -2.75", "Ti -2.58 1.53 -2.75", "Ti -0.04 3.00 -2.75", "Ti -0.04 -3.00 -2.75", "Ti -2.58 -1.54 -2.75", "Ti 2.62 1.46 -2.75"]}}, "lone_adatom": {"binding_against_the_free_atom_eV": {"r²SCAN+rVV10": 4.11, "RPBE": 3.74, "PBEsol": 5.48}, "in_r²SCAN+rVV10": {"each_atom's_nearest_in_the_slab_ang": ["N 1.94, N 1.94, N 1.94"], "heights_over_the_clean_slab's_highest_atom_but_H_ang": [0.89], "largest_move_of_a_slab_atom_but_H_ang": 0.25, "bader_charge_e": 1.07, "atoms'_Hirshfeld_moments_muB": [0.0], "moment_of_the_cell_muB": 0.0, "work_function_eV": 2.71}}, "free_atom's_unpaired_electrons": {"r²SCAN+rVV10": 6.0, "RPBE": 6.0, "PBEsol": 6.0}, "bulk_metal_cohesive_energy_eV": {"r²SCAN+rVV10": 8.35, "RPBE": 7.66, "PBEsol": 9.14}, "clean_slab_in_r²SCAN+rVV10": {"work_function_eV": 2.51}, "other_runs": "Those of the lone adatom, the clean slab and the other references are in this pair's record of two atoms, and each smaller cluster's in its own.", "notes_on_the_results": {"doubts": ["With 4 W a learned potential gave a lower structure that came too near its periodic image, such as an endless chain, so a larger cell may hold a lower and longer shape.", "With 1, 2, 3 and 4 W a reacted structure lies lower in r²SCAN+rVV10, so the intact ones that the energies use are only metastable."]}, "run_times": ["relaxations with a learned potential, and not DFT, 4 runs (124 atoms): 1 to 30 s each on one shared H100.", "search for a cluster's structures on the learned potential PET-MAD-S v1.6.0 (124 atoms): 1,732 s on 8 vCPUs (AMD EPYC).", "search for a cluster's structures on the learned potential PET-OMat-S v1.0.0 (124 atoms): 761 s on 8 vCPUs (AMD EPYC).", "r²SCAN+rVV10 points of a first look at a cluster (first steps chosen on PET-MAD-S v1.6.0, corrected to them), in the DFT code, 4 runs (124 atoms): 203 to 300 s each on 16 vCPUs (AMD EPYC).", "r²SCAN+rVV10 points of a first look at a cluster (first steps chosen on PET-OMat-S v1.0.0, corrected to them), in the DFT code, 11 runs (124 atoms): 187 to 293 s each on 16 vCPUs (AMD EPYC).", "r²SCAN+rVV10 points of a first look at a cluster, in the DFT code, 3 runs (124 atoms): 136 to 182 s each on 16 vCPUs (AMD EPYC).", "r²SCAN+rVV10 points that relax a cluster (first steps chosen on PET-OMat-S v1.0.0, corrected to them), in the DFT code, 3 runs (124 atoms): 262 to 593 s each on 16 vCPUs (AMD EPYC).", "r²SCAN+rVV10 points that relax a cluster (first steps chosen on PET-MAD-S v1.6.0, corrected to them), in the DFT code (124 atoms): 222 s on 8 vCPUs (AMD EPYC).", "r²SCAN+rVV10 points that relax a cluster, with the search for lower states (first steps chosen on PET-OMat-S v1.0.0, corrected to them), in the DFT code, 2 runs (124 atoms): 2,009 to 2,189 s each on 32 vCPUs (AMD EPYC).", "r²SCAN+rVV10 points that relax a cluster, with the search for lower states (first steps chosen on PET-MAD-S v1.6.0, corrected to them), in the DFT code (124 atoms): 674 s on 32 vCPUs (AMD EPYC).", "r²SCAN+rVV10 points that relax a cluster, with the search for lower states, in the DFT code (124 atoms): 825 s on 32 vCPUs (AMD EPYC).", "search for a cluster's structures at the lone adatom's depth, on the learned potential PET-MAD-S v1.6.0, 2 runs (124 atoms): 163 to 176 s each on 16 vCPUs (AMD EPYC, Intel Xeon).", "search for a cluster's structures at the lone adatom's depth, on the learned potential PET-OMat-S v1.0.0, 2 runs (124 atoms): 92 to 124 s each on 16 vCPUs (AMD EPYC, Intel Xeon).", "r²SCAN+rVV10 points of a first look at a cluster (first steps chosen on PET-MAD-S v1.6.0, corrected to them), in the DFT code, 2 runs (124 atoms): 30 to 33 s each on one H100.", "r²SCAN+rVV10 points of a first look at a cluster (first steps chosen on PET-OMat-S v1.0.0, corrected to them), in the DFT code, 3 runs (124 atoms): 27 to 28 s each on one H100.", "r²SCAN+rVV10 points that relax a cluster (first steps chosen on PET-OMat-S v1.0.0, corrected to them), in the DFT code, 2 runs (124 atoms): 36 to 41 s each on one H100.", "RPBE points that relax a cluster, with the search for lower states (first steps chosen on PET-OMat-S v1.0.0, corrected to them), in the DFT code (124 atoms): 1,246 s on 32 vCPUs (AMD EPYC).", "PBEsol points that relax a cluster, with the search for lower states (first steps chosen on PET-OMat-S v1.0.0, corrected to them), in the DFT code (124 atoms): 846 s on 32 vCPUs (AMD EPYC).", "r²SCAN+rVV10 single points of a cluster lifted off its slab, with the search for lower states, in the DFT code, 2 runs (4 atoms): 317 to 606 s each on 8 vCPUs (AMD EPYC).", "RPBE points that relax a cluster, with the search for lower states (first steps chosen on PET-MAD-S v1.6.0, corrected to them), in the DFT code (124 atoms): 423 s on 32 vCPUs (AMD EPYC).", "PBEsol points that relax a cluster, with the search for lower states (first steps chosen on PET-MAD-S v1.6.0, corrected to them), in the DFT code (124 atoms): 517 s on 32 vCPUs (Intel Xeon)."]}